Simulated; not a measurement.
{"property": "segregation of a dopant, solute or vacancy to a planar fault", "host": "GaAs", "host_structure": "zinc-blende", "fault": "intrinsic stacking fault on (1 1 1)", "guest": "Al on a site of Ga, neutral", "series": ["Guests on sites of Ga at the intrinsic stacking fault on (1 1 1) in zinc-blende GaAs"], "definition": "A segregation energy is that of the cell with the guest at a site, less that with it at the reference, 12.7 Å from the fault's middle. A negative one means that the fault binds the guest. The record is for this charge alone, which needn't be the stable one.", "method": "r²SCAN in VASP 6.6.1, with plane waves and PAW, in a fixed periodic cell of 192 sites, in which the faults lie 26 Å apart and the guest 13.9 Å from its images. The learned potential PET-MAD, which knows no charge, relaxed 20 starts, with the guest or its neighbours pushed off each site. r²SCAN relaxed every atom, from each ideal site, shaken and without symmetry. It took the PAW files As, Ga and Al, and our own optimiser moved the atoms. Any Bader charges are critic2's, on VASP's grid, and any moments are within the PAW spheres. The plane waves had a cutoff of 350 eV, with Gaussian smearing of 0.01 eV, and energies are taken to zero width. The k-mesh was 2×2×1, shifted off Γ. Each final structure was run with and without spin, unless it had closed shells and a gap of over 0.4 eV, and the lower state kept. HSE06 and PBEsol repeated the main sites as single points on r²SCAN's structures, at 350 and 350 eV. The structures were scaled by 1.002 for PBEsol, which brings the pure host to that functional's own volume. HSE06 began from r²SCAN's spin, at the one k-point (¼, ¼, ¼) and with a coarser grid for the orbitals, and its energies add r²SCAN's change from those to its own mesh and grid. There is no spin–orbit coupling, and no vibration or temperature. Neighbours are listed out to 3.00 Å, or to 1.22 times the nearest one's distance if that is more. The clean fault's and the perfect crystal's values are from smaller cells, with their own meshes and cutoffs.", "known_errors": "No segregation energy has been checked against a measurement. Wider or longer cells moved ten guests' energies by 0.003 eV (3%) on average, and at most by 0.019. A search with about three times the starts, and harder shakes, changed one of 32 cases drawn at random by over 0.01 eV: an interstitial H, by 0.08. None of those guests had a lone pair. Any checks and tests that are quoted were made in another program, our DFT code, on like cells. On 33 cases in semiconductors, the two programs' segregation energies differed on average by 0.005 eV (2%) in r²SCAN and 0.004 (2%) in HSE06, and at most by 0.04 of 1.5 eV.", "segregation_energy_on_the_site_nearest_the_fault's_middle_eV": {"r2SCAN": -0.011, "HSE06": -0.011, "PBEsol": -0.013}, "agreement": "The methods agree on the sign. They span 0.002, or 17% of their mean size.", "sites": [{"height_ang": 0.41, "segregation_energy_eV": {"r2SCAN": -0.011, "HSE06": -0.011, "PBEsol": -0.013}, "r2SCAN": {"without_the_guest": {"stacking": "hexagonal", "neighbours_ang": "3 As at 2.459, 1 As at 2.467"}, "neighbours_ang": "3 As at 2.456, 1 As at 2.467", "move_off_the_site_ang": 0.01, "bader_charge_e": 2.0, "gap_on_a_mesh_that_misses_the_band_edges_eV": 1.72}}, {"height_ang": -2.88, "segregation_energy_eV": {"r2SCAN": -0.005, "HSE06": -0.004, "PBEsol": -0.005}, "r2SCAN": {"without_the_guest": {"stacking": "hexagonal", "neighbours_ang": "3 As at 2.458, 1 As at 2.467"}, "neighbours_ang": "3 As at 2.455, 1 As at 2.463", "move_off_the_site_ang": 0.0, "bader_charge_e": 2.0, "gap_on_a_mesh_that_misses_the_band_edges_eV": 1.71}}, {"height_ang": 3.7, "segregation_energy_eV": {"r2SCAN": -0.008}, "r2SCAN": {"without_the_guest": {"stacking": "cubic", "neighbours_ang": "4 As at 2.457"}, "neighbours_ang": "4 As at 2.454", "move_off_the_site_ang": 0.01, "bader_charge_e": 2.0, "gap_on_a_mesh_that_misses_the_band_edges_eV": 1.72}}, {"height_ang": 10.25, "segregation_energy_eV": {"r2SCAN": 0.0}, "r2SCAN": {"without_the_guest": {"stacking": "cubic", "neighbours_ang": "4 As at 2.456"}, "neighbours_ang": "4 As at 2.453", "move_off_the_site_ang": 0.0, "bader_charge_e": 2.0, "gap_on_a_mesh_that_misses_the_band_edges_eV": 1.71}}, {"height_ang": -12.71, "role": "the reference", "stands_at_eV": 0.0, "r2SCAN": {"without_the_guest": {"stacking": "cubic", "neighbours_ang": "4 As at 2.456"}, "neighbours_ang": "4 As at 2.454", "move_off_the_site_ang": 0.0, "bader_charge_e": 2.0, "gap_on_a_mesh_that_misses_the_band_edges_eV": 1.71}}], "change_in_the_fault's_energy_for_each_percent_of_those_sites_mJ_per_m2": {"about": "It's an estimate for dilute guests spread at random, with no segregation. One part sums the energies on the 3 atomic planes of Ga nearest the fault, and is uncertain by about 0.2, from the reference alone. The other is from the fault's own stress, as each per cent changes the lattice by +0.001%, taken as alike along all axes.", "r2SCAN": -0.3, "its_parts": {"from_the_sites": -0.3, "from_the_lattice": 0.0}}, "relaxation_volume_at_the_reference_from_the_cell's_pressure_r2SCAN_ang3": 0.2, "clean_fault_r2SCAN": {"energy_mJ_per_m2": 51.6, "expansion_along_the_normal_ang": 0.034, "volume_for_each_site_ang3": 22.84}, "perfect_crystal_r2SCAN": {"space_group": "F-43m (216)", "unstrained_cell_to_which_the_indices_refer": {"a_ang": 5.672, "b_ang": 5.672, "c_ang": 5.672, "alpha": 90.0, "beta": 90.0, "gamma": 90.0}, "bulk_modulus_at_fixed_shape_and_sites_GPa": 74, "unstrained_gap_on_its_own_denser_mesh_eV": 0.98}, "structures_r2SCAN": {"about": "The atoms are those nearest the guest, in Å from it, with z along the fault's normal.", "cell_ang": [[12.032, -6.947, 0.0], [0.0, 13.893, 0.0], [0.0, 0.0, 26.231]], "at_a_height_of_0.41_ang": ["Al 0.000 0.000 0.000", "As -2.004 -1.157 -0.823", "As 0.001 2.315 -0.821", "As 2.005 -1.156 -0.822", "As 0.002 0.001 2.467", "Ga -2.007 -3.473 0.004", "Ga -4.011 -0.002 0.004", "Ga 4.012 -0.001 0.004", "Ga 2.008 -3.474 0.004", "Ga -2.004 3.476 0.004", "Ga 2.006 3.476 0.004", "Ga 2.008 -1.158 -3.289", "Ga -2.007 -1.158 -3.290", "Ga -2.002 -1.156 3.294", "Ga 0.001 2.319 -3.289", "Ga 0.002 2.315 3.295", "Ga 2.006 -1.156 3.295", "As 0.001 0.001 -4.113"], "at_the_reference": ["Al 0.000 0.000 0.000", "As 2.002 1.157 -0.818", "As -0.001 -2.313 -0.818", "As -0.001 -0.001 2.454", "As -2.004 1.157 -0.819", "Ga 4.010 0.001 0.000", "Ga 2.004 -3.475 0.000", "Ga 2.006 1.159 -3.275", "Ga 2.006 3.474 0.000", "Ga -2.006 -3.475 -0.001", "Ga 2.003 -1.157 3.277", "Ga -0.001 -2.317 -3.275", "Ga -4.012 0.002 0.000", "Ga 0.000 2.314 3.277", "Ga -2.008 3.473 0.000", "Ga -2.005 -1.157 3.277", "Ga -2.008 1.159 -3.276"]}, "run_times": ["r²SCAN relaxation of the perfect crystal, in VASP (2 atoms): 119 s on 16 vCPUs (AMD EPYC).", "r²SCAN relaxation of a fault, with single points of it and of the perfect crystal, in VASP (16 atoms): 490 s on 32 vCPUs (AMD EPYC).", "a search of a guest's sites and forms on the learned potential PET-MAD (192 atoms): 84 s on 16 vCPUs (AMD EPYC).", "r²SCAN runs of the wide cell without a guest, in VASP, 2 runs (192 atoms): 516 to 1,644 s each on 32 vCPUs (AMD EPYC, Intel Xeon).", "r²SCAN relaxation and single point of a guest at one site, in VASP, 5 runs (192 atoms): 1,067 to 1,543 s each on 32 vCPUs (AMD EPYC, Intel Xeon).", "HSE06 single points on r²SCAN's structures, in VASP, 3 runs (192 atoms): 2,587 to 3,462 s each on 32 vCPUs (AMD EPYC).", "PBEsol search for the perfect crystal's volume, in VASP (2 atoms): 22 s on 16 vCPUs (Intel Xeon).", "PBEsol single points on r²SCAN's structures, in VASP, 3 runs (192 atoms): 233 to 279 s each on 32 vCPUs (AMD EPYC)."]}